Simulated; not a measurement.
{"formula": "Fr2Mg3H8", "space_group": "C2/m", "property": "band gap", "method": {"name": "HSE06, without phonons or spin–orbit coupling, but for the values that name the coupling", "program": "dft", "known_error": "In our tests on 150 semiconductors to which it gave 1 to 4 eV, HSE06 missed the measured gap by 0.3 eV on average, and was up to about 1 eV too narrow in ionic ones."}, "notes": ["The change that spin–orbit coupling makes to the gap is from HSE06 made self-consistent with it.", "Coordinates of k are in the reciprocal axes of the conventional cell.", "The remaining notes are on the crystal's structure and ground state.", "Nearly all the compounds of Fr from which the hull is built are copies of like elements' compounds, so a missing competing phase is likelier than usual."], "values": {"band_gap_eV": 3.32, "gap_type": "indirect", "valence_top_at": "zone-boundary point k = (0.5, 0.5, −0.5)", "conduction_bottom_at": "Γ", "least_direct_gap_eV": 3.64, "least_direct_gap_at": "Γ", "band_gap_with_spin_orbit_eV": 3.31, "least_direct_gap_with_spin_orbit_eV": 3.58}, "structure": {"cell": {"a": 14.236, "b": 6.315, "c": 5.327, "beta": 109.19}, "sites": [["Fr", "4i", 0.2819, 0, 0.8193], ["Mg", "2a", 0, 0, 0], ["Mg", "4h", 0, 0.2565, 0.5], ["H", "4i", 0.0779, 0, 0.4007], ["H", "4i", 0.4105, 0, 0.4967], ["H", "8j", 0.0718, 0.2088, 0.8703]], "relaxed_in": "r²SCAN", "starting_structure": "a guess, made by putting other elements into another crystal's structure, with its cell estimated from like compounds, by learned potentials and a fit to DFT's volumes"}, "ground_state": {"method": "r²SCAN", "program": "dft", "energy_above_hull_meV_per_atom": 38, "band_gap_eV": 2.84, "band_gap_with_spin_orbit_eV": 2.83, "magnetic_order": "none"}, "run_times": {"this_property": ["HSE06 single point with band energies (13 atoms, 48 k-points, bands at 3 k-points): 20 s on 16 vCPUs (Intel Xeon).", "HSE06 single point (13 atoms, 16 k-points): 6 s on 16 vCPUs (Intel Xeon).", "HSE06+SOC single point (13 atoms, 16 k-points): 90 s on 16 vCPUs (AMD EPYC).", "Together these used 31 vCPU-minutes."]}}